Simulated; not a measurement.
{"formula": "Cs2SnW3O12", "space_group": "C2", "property": "orbital make-up of the electronic states", "method": {"name": "r²SCAN, with Löwdin's projections of the states", "program": "our DFT code", "known_error": "In our tests on 61 crystals, our DFT code and VASP agreed within 0.05 eV on a centre and 1 point on a share nine times in ten, but another choice of orbitals often changes a share by 10 to 60% of itself, and typically moves a centre by 0.1 eV, or by 0.3 for an early metal's d and 0.7 for a metal's p."}, "notes": ["Our DFT code projects the states on free atoms' orbitals, made orthogonal by Löwdin's method, and our own script averages over energy, so counts and shares are approximate.", "A shell's centre is the mean energy of the middle 80% of its filled states, over all its element's atoms, and its marks are the means around their 10% and 90% points. Its count includes its share of the bonds, so a formally empty shell has one too.", "What a shell has below the lowest energy that is counted, as in the 2s bands of N, O and F, is left out, so its count can be short.", "Energies are from the valence-band top, and states are counted down to −12 eV, or −17 for Cs 5p and Sn 5s. A shell may have gaps between its marks, so its centre is a mean and needn't be a level. Weight in a distant band can pull a mark far out, and the centre too.", "The shares of the highest filled and the lowest empty state are means over any states that are degenerate with them. Those within 0.3 eV can differ, since a flatter band nearby can outweigh that state.", "The rest of the states lies in shells that aren't named, such as most elements' outer s, or in no orbital, as between the atoms. Most metals' empty p shells aren't projected on, so their neighbours' counts and shares take in part of that weight.", "The empty d shell of Cs isn't projected on, so the other atoms' shares take in part of that weight.", "These states are calculated without spin–orbit coupling, which would split Cs 5p, Sn 5p and W 5d.", "The remaining notes are on the crystal's structure and ground state.", "In a wide-gap oxide of Ti, V, Nb, Ta, Mo or W, the gap in r²SCAN is typically 0 to 15% below the measured edge of absorption, by our tests."], "values": {"filled_shells": {"Cs 5p": {"electrons_per_atom": 6.0, "centre_eV": -6.04, "lower_mark_eV": -6.3, "upper_mark_eV": -5.2}, "Sn 5s": {"electrons_per_atom": 0.6, "centre_eV": -6.4, "lower_mark_eV": -7.0, "upper_mark_eV": -3.5}, "Sn 5p": {"electrons_per_atom": 0.8, "centre_eV": -3.85, "lower_mark_eV": -5.5, "upper_mark_eV": -1.4}, "W 5d": {"electrons_per_atom": 3.1, "centre_eV": -4.01, "lower_mark_eV": -5.9, "upper_mark_eV": -2.1}, "O 2p": {"electrons_per_atom": 4.9, "centre_eV": -2.16, "lower_mark_eV": -5.1, "upper_mark_eV": -0.3}}, "shares_within_0.3_eV_of_the_valence_band_top_percent": {"O 2p": 97, "W 5d": 1, "the rest": 2}, "shares_within_0.3_eV_of_the_conduction_band_bottom_percent": {"W 5d": 68, "O 2p": 27, "the rest": 5}, "shares_of_the_highest_filled_state_percent": {"O 2p": 97, "W 5d": 1, "the rest": 2}, "shares_of_the_lowest_empty_state_percent": {"W 5d": 69, "O 2p": 25, "Sn 5s": 1, "the rest": 5}}, "structure": {"cell": {"a": 12.555, "b": 7.444, "c": 7.297, "beta": 124.13}, "sites": [["Cs", "4c", 0.1284, 0, 0.3763], ["Sn", "2a", 0, 0.5286, 0], ["W", "2b", 0, 0.4844, 0.5], ["W", "4c", 0.2472, 0.7406, 0.9793], ["O", "4c", 0.0649, 0.5272, 0.3275], ["O", "4c", 0.1227, 0.3275, 0.6896], ["O", "4c", 0.1278, 0.6959, 0.6902], ["O", "4c", 0.1299, 0.3316, 0.0629], ["O", "4c", 0.1326, 0.7226, 0.0663], ["O", "4c", 0.1896, 0.0164, 0.9412]], "relaxed_in": "r²SCAN", "starting_structure": "a guess, made by putting other elements into another crystal's structure, and relaxing or resizing it with learned potentials"}, "ground_state": {"method": "r²SCAN", "program": "our DFT code", "energy_above_hull_meV_per_atom": 0, "magnetic_order": "none"}, "notes_on_the_results": {"notes": ["The highest energy at which Cs 5p holds most of the states is −5.83 eV, with no empty range between that and the next filled states."]}, "run_times": {"this_property": ["Our DFT code, r²SCAN single point with density of states (18 atoms, 4×4×4 k-mesh, 9×9×9 k-mesh for the density of states): 97 s on 16 vCPUs (Intel Xeon)."]}}